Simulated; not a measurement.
{"property": "how strain changes a point defect's energies", "host": "β-Si3N4", "formula": "Si3N4", "defect": "Hf on a site of Si paired with Si on a site of N", "symbol": "Hf_Si–Si_N", "method": "Plane-wave PAW DFT, in a supercell of 168 sites with one k-point away from Γ, Gaussian smearing of 0.01 eV and no symmetry, at 0 K and without vibrations, dispersion or spin–orbit coupling. Each charge starts from its own lowest site, structure and spin, which a search of many sites, rebonded shapes and random moves had found in r²SCAN and HSE06, without strain and with an older build. HSE06 relaxed the atoms to 0.005 eV/Å without strain, and to 0.01 at each strain of the series. DD-r²SCAN and r²SCAN each moved the atoms again, without strain. Each method has its own lattice and elastic constants, and its cutoff's middle is 510 eV in HSE06, 570 eV in DD-r²SCAN and 570 eV in r²SCAN. DD-r²SCAN is a dielectric-dependent global hybrid on r²SCAN, whose 24.8% of exact exchange is the inverse of r²SCAN's optical permittivity. Each relaxed cell was searched for lower electronic states, with an open shell's net spin held. A strained one starts from the unstrained structure and magnetic order, so another form may come lower under strain. Dipoles come from the stress less the perfect supercell's, averaged over the defect's own symmetry. Charged formation energies have Kumagai and Oba's correction, with r²SCAN's static permittivity and its slope in the strain. Their dipoles take the band edge's own slope, in place of the program's estimated offset.", "known_error": "Against measurements, and as a share of their mean size, HSE06 missed the volumes of 12 dopants in Si, Ge, GaAs and diamond by 20% on average, the pressure shifts of 16 levels in Si, Ge, GaAs and InP by 19%, and the traceless dipoles of 6 defects in Si and diamond by 26%, with every clear sign right. Most of those levels' shifts are largely the band's own. No other host was checked, and so no oxide or nitride.", "definitions": "Strain and stress are positive in tension. The conventional cell's a lies along x and its b in the plane of x and y, and tensors are listed as xx, yy, zz, yz, xz and xy. The elastic dipole is minus the formation energy's slope in the strain, with the atoms' chemical potentials fixed. The relaxation volume is that energy's slope in the pressure, where 1 Å³ is 6.24 meV/GPa. It's the crystal's change of volume at a fixed number of sites. An atom's listed neighbours are only its nearest, and may leave out bonds that are over about a tenth longer. A charged defect's values depend on where its electrons go, and have the Fermi level tied to the valence band's top unless they name the conduction band. Where a strain splits either edge, dipoles and slopes take its mean, while the series takes the highest valence state and the lowest conduction one. Under biaxial strain the crystal is a film on the named plane with a free face, and under uniaxial stress a bar along the named direction with free sides, both by linear elasticity. Slopes are for the printed orientation under each equivalent plane or direction. The series takes at each sign the one that lowers the energy most, as if the defect could turn. Each charge is oriented and turned by itself, so the difference of two charges' printed slopes needn't be a level's. The values hold only for the printed form and its copies under the host's symmetry. Any form on an unlike site or along an unlike bond wasn't strained, though it can lie close in energy and have slopes of the other sign.", "notes": ["At the charge -1: In the search this pair lay above its separated parts at every Fermi level, so it isn't bound, and would last only while they can't move.", "By the search it can also take the charge -3, +1, +3 and +4, at which it wasn't strained.", "All the methods share a supercell and k-point that needn't have the host's symmetry. Where an unpaired electron has nearly equal orbitals to choose from, that can pick one or turn the dipole."], "host_crystal": {"space_group": "P6_3/m", "a_b_c_Å": {"HSE06": [7.598, 7.598, 2.903], "DD-r²SCAN": [7.566, 7.566, 2.892], "r²SCAN": [7.605, 7.605, 2.906]}, "volume_per_atom_Å3": {"HSE06": 10.36, "DD-r²SCAN": 10.24, "r²SCAN": 10.4}, "bulk_modulus_GPa": {"HSE06": 257, "DD-r²SCAN": 269, "r²SCAN": 254}, "elastic_constants_in_HSE06_GPa": {"C11": 439, "C12": 199, "C13": 116, "C33": 571, "C44": 109, "C66": 120}, "band_gap_eV": {"HSE06": 5.78, "DD-r²SCAN": 7.01, "r²SCAN": 4.99}, "gap_under_pressure_meV_per_GPa": {"HSE06": 13.8, "DD-r²SCAN": 14.1, "r²SCAN": 14.4}, "dipole_to_add_per_unit_charge_for_the_conduction_band_in_HSE06_eV": [-4.3, -4.3, 21.1, 0.0, 0.0, 0.0]}, "states": [{"charge": 0, "net_spin_μB": 1, "structure_in_HSE06": {"point_group_within_0.04_Å": "1", "in_words": "One Hf has 3 N at 2.02 to 2.06 Å and 3 Si at 2.68 to 2.83 Å, and lies 0.38 Å from a site of Si, which in the perfect crystal has 4 neighbours at a mean 1.73 Å. One Si lies between the sites, with 1 N at 2.02 Å, 2 Si at 2.34 to 2.35 Å and 1 Hf at 2.68 Å. A site of N, which in the perfect crystal has 3 neighbours at a mean 1.73 Å, is empty, with 1 Hf at 1.39 Å and 2 Si at 1.87 to 1.89 Å from its middle. The host's other largest moves are N by 0.35 Å. The largest moments, in μB, are 0.35 on Si and 0.22 on Hf.", "nearest_atoms_Å": ["Hf -0.60 0.54 -1.00", "Si 1.13 -0.43 0.79", "Si -0.45 -1.96 -0.02", "Si -0.49 0.93 1.80", "N -0.47 -0.27 -2.85", "N 0.50 -2.19 1.59", "N -2.05 1.97 -1.19", "N 0.90 1.95 -1.19", "N 0.45 -2.59 -1.38"]}, "Bader_charges_and_volumes_in_HSE06": "Hf +2.20 e and 11.9 Å³; Si +0.51 e and 17.6 Å³; the perfect host's N -2.39 e and 15.7 Å³; the perfect host's Si +3.19 e and 3.2 Å³", "elastic_dipole_eV": {"HSE06": [15.0, 31.0, 21.8, 7.1, 0.8, 0.9], "DD-r²SCAN": [15.8, 33.0, 23.0, 7.4, 0.9, 1.2], "r²SCAN": [15.0, 31.4, 21.8, 7.1, 0.8, 0.9]}, "relaxation_volume_Å3": {"HSE06": 14.1, "DD-r²SCAN": 14.3, "r²SCAN": 14.4}, "slopes_of_the_formation_energy": {"meV_per_%_of_biaxial_strain": {"(0 0 1)": {"HSE06": -371, "DD-r²SCAN": -396, "r²SCAN": -377}}, "meV_per_%_of_strain_under_uniaxial_stress": {"[1 0 0]": {"HSE06": 7, "DD-r²SCAN": 9, "r²SCAN": 8}, "[1 1 0]": {"HSE06": -175, "DD-r²SCAN": -190, "r²SCAN": -179}, "[0 1 0]": {"HSE06": -152, "DD-r²SCAN": -160, "r²SCAN": -156}}}}, {"charge": -1, "net_spin_μB": 0, "structure_in_HSE06": {"point_group_within_0.1_Å": "1", "in_words": "One Hf has 3 N at 2.03 to 2.10 Å and 3 Si at 2.60 to 2.81 Å, and lies 0.41 Å from a site of Si, which in the perfect crystal has 4 neighbours at a mean 1.73 Å. One Si lies between the sites, with 1 N at 2.15 Å, 2 Si at 2.33 to 2.41 Å and 1 Hf at 2.73 Å. A site of N, which in the perfect crystal has 3 neighbours at a mean 1.73 Å, is empty, with 1 Hf at 1.36 Å and 2 Si at 1.79 to 1.87 Å from its middle. The host's other largest moves are N by 0.35 Å.", "nearest_atoms_Å": ["Hf -0.62 0.51 -1.01", "Si 1.19 -0.39 0.81", "Si -0.49 -1.89 -0.03", "Si -0.50 0.89 1.77", "N -0.50 -0.28 -2.88", "N -2.09 1.96 -1.20", "N 0.85 1.98 -1.23", "N 0.42 -2.25 1.57", "N 0.39 -2.60 -1.39"]}, "Bader_charges_and_volumes_in_HSE06": "Hf +2.12 e and 12.0 Å³; Si +0.17 e and 19.1 Å³", "elastic_dipole_eV": {"HSE06": [13.3, 31.2, 23.3, 6.8, 0.4, 1.5], "DD-r²SCAN": [14.2, 33.4, 24.4, 7.1, 0.6, 1.9], "r²SCAN": [13.5, 31.9, 23.4, 6.7, 0.4, 1.6]}, "relaxation_volume_Å3": {"HSE06": 14.1, "DD-r²SCAN": 14.3, "r²SCAN": 14.5}, "relaxation_volume_with_the_Fermi_level_at_the_conduction_band_Å3": {"HSE06": 11.9, "DD-r²SCAN": 12.1, "r²SCAN": 12.2}, "slopes_of_the_formation_energy": {"meV_per_%_of_biaxial_strain": {"(0 0 1)": {"HSE06": -351, "DD-r²SCAN": -379, "r²SCAN": -361}}, "meV_per_%_of_strain_under_uniaxial_stress": {"[1 0 0]": {"HSE06": 26, "DD-r²SCAN": 28, "r²SCAN": 27}, "[1 1 0]": {"HSE06": -184, "DD-r²SCAN": -200, "r²SCAN": -190}, "[0 1 0]": {"HSE06": -146, "DD-r²SCAN": -155, "r²SCAN": -150}}}}, {"charge": -2, "net_spin_μB": 1, "structure_in_HSE06": {"point_group_within_0.04_Å": "1", "in_words": "One Hf has 3 N at 2.07 to 2.09 Å and 3 Si at 2.56 to 2.78 Å, and lies 0.42 Å from a site of Si, which in the perfect crystal has 4 neighbours at a mean 1.73 Å. One Si lies between the sites, with 1 N at 2.21 Å, 2 Si at 2.39 to 2.46 Å and 1 Hf at 2.78 Å. A site of N, which in the perfect crystal has 3 neighbours at a mean 1.73 Å, is empty, with 1 Hf at 1.34 Å and 2 Si at 1.74 to 1.75 Å from its middle. The host's other largest moves are N by 0.36 Å. The largest moments, in μB, are 0.26 on Si, 0.18 on Hf and 0.16 on Si.", "nearest_atoms_Å": ["Hf -0.64 0.52 -0.99", "Si 1.27 -0.39 0.81", "Si -0.62 0.83 1.64", "Si -0.52 -1.86 -0.03", "N -0.59 -0.30 -2.90", "N 0.81 2.00 -1.25", "N -2.14 1.96 -1.22", "N 0.38 -2.27 1.55", "N 0.34 -2.63 -1.40"]}, "Bader_charges_and_volumes_in_HSE06": "Hf +2.03 e and 12.2 Å³; Si -0.14 e and 20.3 Å³", "elastic_dipole_eV": {"HSE06": [13.8, 33.4, 21.9, 6.8, -1.6, -1.3], "DD-r²SCAN": [15.3, 35.6, 22.7, 7.2, -1.7, -1.2], "r²SCAN": [14.4, 34.0, 21.9, 6.8, -1.4, -1.0]}, "relaxation_volume_Å3": {"HSE06": 14.4, "DD-r²SCAN": 14.7, "r²SCAN": 14.8}, "relaxation_volume_with_the_Fermi_level_at_the_conduction_band_Å3": {"HSE06": 10.0, "DD-r²SCAN": 10.1, "r²SCAN": 10.2}, "slopes_of_the_formation_energy": {"meV_per_%_of_biaxial_strain": {"(0 0 1)": {"HSE06": -383, "DD-r²SCAN": -417, "r²SCAN": -397}}, "meV_per_%_of_strain_under_uniaxial_stress": {"[1 0 0]": {"HSE06": 29, "DD-r²SCAN": 24, "r²SCAN": 25}, "[1 1 0]": {"HSE06": -165, "DD-r²SCAN": -178, "r²SCAN": -172}, "[0 1 0]": {"HSE06": -196, "DD-r²SCAN": -207, "r²SCAN": -197}}}}], "levels": [{"transition": "(0/-1)", "above_the_valence_band_eV": {"HSE06": 3.37, "DD-r²SCAN": 4.02, "r²SCAN": 2.81}, "growth_of_its_distance_from_the_valence_band_meV_per_GPa": {"HSE06": 0, "DD-r²SCAN": 0, "r²SCAN": 1}, "growth_of_its_distance_from_the_conduction_band_meV_per_GPa": {"HSE06": 14, "DD-r²SCAN": 14, "r²SCAN": 14}}, {"transition": "(-1/-2)", "above_the_valence_band_eV": {"HSE06": 4.65, "DD-r²SCAN": 5.24, "r²SCAN": 4.0}, "growth_of_its_distance_from_the_valence_band_meV_per_GPa": {"HSE06": 2, "DD-r²SCAN": 2, "r²SCAN": 2}, "growth_of_its_distance_from_the_conduction_band_meV_per_GPa": {"HSE06": 12, "DD-r²SCAN": 12, "r²SCAN": 12}}], "agreement_of_the_methods": "Each of the defect's volumes and slopes has 3 methods. Of the 19 that aren't close to zero, they agree on every sign, and their range is a median 6% of the largest size.", "series_in_HSE06": {"hydrostatic_pressure": {"volume_change_%": [-1.5, 0.0, 1.5], "pressure_GPa": [3.96, 0.0, -3.74], "band_gap_eV": [5.837, 5.784, 5.731], "charge_0": {"change_in_formation_energy_meV": [338, 0, -340], "mean_distance_from_Hf_to_its_3_nearest_N_Å": [2.034, 2.041, 2.049], "mean_distance_from_Si_to_its_1_nearest_N_Å": [2.025, 2.025, 2.026]}, "charge_-1": {"change_in_formation_energy_meV": [338, 0, -342], "mean_distance_from_Hf_to_its_3_nearest_N_Å": [2.056, 2.065, 2.073], "mean_distance_from_Si_to_its_1_nearest_N_Å": [2.148, 2.151, 2.156]}, "charge_-2": {"change_in_formation_energy_meV": [343, 0, -349], "mean_distance_from_Hf_to_its_3_nearest_N_Å": [2.074, 2.083, 2.094], "mean_distance_from_Si_to_its_1_nearest_N_Å": [2.207, 2.208, 2.211]}, "(0/-1)_above_the_valence_band_eV": [3.374, 3.374, 3.372], "(-1/-2)_above_the_valence_band_eV": [4.651, 4.646, 4.638]}, "biaxial_strain_on_(0 0 1)": {"strain_%": [-2.0, -1.0, 0.0, 1.0, 2.0], "stress_GPa": [-12.24, -6.02, 0.0, 5.8, 11.34], "volume_change_per_unit_strain": 1.59, "band_gap_eV": [5.433, 5.61, 5.784, 5.918, 5.763], "rise_of_the_valence_top_beyond_its_mean_slope_meV": [2, 1, 0, 1, 4], "charge_0": {"change_in_formation_energy_meV": [714, 364, 0, -376, -763], "mean_distance_from_Hf_to_its_3_nearest_N_Å": [2.023, 2.032, 2.041, 2.051, 2.062], "mean_distance_from_Si_to_its_1_nearest_N_Å": [2.013, 2.019, 2.025, 2.034, 2.043]}, "charge_-1": {"change_in_formation_energy_meV": [669, 343, 0, -358, -729], "mean_distance_from_Hf_to_its_3_nearest_N_Å": [2.044, 2.054, 2.065, 2.076, 2.088], "mean_distance_from_Si_to_its_1_nearest_N_Å": [2.157, 2.149, 2.151, 2.16, 2.172]}, "charge_-2": {"change_in_formation_energy_meV": [713, 370, 0, -393, -810], "mean_distance_from_Hf_to_its_3_nearest_N_Å": [2.062, 2.072, 2.083, 2.096, 2.108], "mean_distance_from_Si_to_its_1_nearest_N_Å": [2.213, 2.203, 2.208, 2.221, 2.234]}, "(0/-1)_above_the_valence_band_eV": [3.329, 3.353, 3.374, 3.393, 3.409], "(-1/-2)_above_the_valence_band_eV": [4.69, 4.672, 4.646, 4.61, 4.564]}, "uniaxial_stress_along_[1 0 0]_unless_another_is_named": {"strain_%": [-1.0, 0.0, 1.0], "stress_GPa": [-3.38, 0.0, 3.43], "volume_change_per_unit_strain": 0.46, "band_gap_eV": [5.732, 5.784, 5.831], "charge_0": {"direction": ["[1 0 0]", null, "[1 1 0]"], "change_in_formation_energy_meV": [-9, 0, -175], "mean_distance_from_Hf_to_its_3_nearest_N_Å": [2.039, 2.041, 2.042], "mean_distance_from_Si_to_its_1_nearest_N_Å": [2.034, 2.025, 2.028]}, "charge_-1": {"direction": ["[1 0 0]", null, "[1 1 0]"], "change_in_formation_energy_meV": [-32, 0, -186], "mean_distance_from_Hf_to_its_3_nearest_N_Å": [2.063, 2.065, 2.066], "mean_distance_from_Si_to_its_1_nearest_N_Å": [2.175, 2.151, 2.162]}, "charge_-2": {"direction": ["[1 0 0]", null, "[0 1 0]"], "change_in_formation_energy_meV": [-40, 0, -201], "mean_distance_from_Hf_to_its_3_nearest_N_Å": [2.082, 2.083, 2.089], "mean_distance_from_Si_to_its_1_nearest_N_Å": [2.231, 2.208, 2.219]}, "(0/-1)_above_the_valence_band_eV": [3.352, 3.374, 3.363], "(-1/-2)_above_the_valence_band_eV": [4.637, 4.646, 4.63]}}, "run_times": ["HSE06 relaxation and search for lower states of the perfect supercell, in the DFT code (168 atoms): 25 s on one H200.", "HSE06 relaxation and search for lower states, in the DFT code, 3 runs (168 atoms): 32 to 45 s each on one H100.", "HSE06 relaxations and searches for lower states under strain of the perfect supercell, in the DFT code, 4 runs (168 atoms): 36 to 72 s each on one H200.", "HSE06 relaxations and searches for lower states under strain of the perfect supercell, in the DFT code (168 atoms): 38 s on one H100.", "HSE06 relaxations and searches for lower states under strain, in the DFT code, 3 runs (168 atoms): 165 to 199 s each on one H100.", "DD-r²SCAN relaxation and search for lower states of the perfect supercell, in the DFT code (168 atoms): 33 s on one H100.", "DD-r²SCAN relaxation and search for lower states, in the DFT code, 3 runs (168 atoms): 39 to 62 s each on one H100.", "r²SCAN relaxation and search for lower states of the perfect supercell, in the DFT code (168 atoms): 95 s on 8 vCPUs (AMD EPYC).", "r²SCAN relaxation and search for lower states, in the DFT code, 3 runs (168 atoms): 202 to 298 s each on 8 vCPUs (AMD EPYC 9755)."]}